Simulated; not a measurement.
{"series": "Ideal strengths of rock-salt TiN", "what_changes": "the load", "about": "These values are gathered from the members' own records, and the series may have further members that aren't given here. A pair of members is compared in the methods that have both. The methods disagree on it if two put it in opposite orders, each by more than any stated margin, and it's otherwise too close to tell if one is within that margin. Signs are counted likewise. A percentage is null where the mean size is within the margin. Agreement between methods doesn't show that they're right.", "quantities": [{"quantity": "the peak stress, in GPa", "methods_and_checks": [{"for": ["tension along [1 0 0]", "tension along [1 1 0]", "tension along [1 1 1]", "tension along [2 1 0]", "tension along [2 1 1]", "tension along [2 2 1]"], "about": "The ideal strength is the first peak of the true stress against the engineering strain, along a path that keeps the cell's periodicity and the symmetry that the load leaves. It is an upper bound for a crystal with no defects, and real ones usually fail far below it. Each functional followed its own path in VASP 6.6.1 (a patched build). On the cases calculated so far, the main method missed its check against published measurements, most of them taken from abstracts or at second hand: the limit in tension should be at least the strength of the best whiskers, nanowires and sheets, and was 2.4 times that at the median of 31 axes. But it was over 10% below in 5, mostly fcc metals along [1 1 0], whose measurements are themselves doubtful. Over all, the order was right in 84% of the pairs whose measurements differ by over 30%."}, {"for": ["compression along [1 0 0]", "compression along [1 1 0]", "compression along [1 1 1]", "uniaxial strain normal to (1 0 0)", "uniaxial strain normal to (1 1 0)", "uniaxial strain normal to (1 1 1)", "biaxial tension in (1 0 0)", "biaxial tension in (1 1 0)", "biaxial tension in (1 1 1)", "hydrostatic tension"], "about": "The ideal strength is the first peak of the true stress against the engineering strain, along a path that keeps the cell's periodicity and the symmetry that the load leaves. It is an upper bound for a crystal with no defects, and real ones usually fail far below it. Each functional followed its own path in VASP 6.6.1 (a patched build). Values of this sort haven't been checked against measurements."}, {"for": ["shear on (0 0 1) along [1 0 0]", "shear on (0 0 1) along [1 1 0]", "shear on (1 1 0) along [0 0 1]", "shear on (1 1 0) along [1 -1 0]", "shear on (1 1 1) along [-1 -1 2]", "shear on (1 1 1) along [1 -1 0]", "shear on (1 1 1) along [1 1 -2]"], "about": "The ideal strength is the first peak of the true stress against the engineering strain, along a path that keeps the cell's periodicity and the symmetry that the load leaves. It is an upper bound for a crystal with no defects, and real ones usually fail far below it. Each functional followed its own path in VASP 6.6.1 (a patched build). On the cases calculated so far, the main method missed its check against published measurements, most of them taken from abstracts or at second hand: a crystal's lowest limit in shear differed from the stress at an indenter's first pop-in by 38% (1.9 GPa) at the median of 22 crystals, and was the higher in 12, and the order was right in 83% of the pairs whose measurements differ by over 30%."}], "members": [{"member": "tension along [1 0 0]", "note": "In r²SCAN the path becomes unstable at about 7.6% strain and 28.1 GPa, which is 83% of its highest stress, by a soft phonon at q = (0.5, 0, -0.5). Beyond that the crystal would leave this path. It may fail there, or turn into a less symmetric form that carries more, which wasn't followed.", "r2SCAN": 34.1, "PBEsol": 35.6, "RPBE": 28.4}, {"member": "tension along [1 1 0]", "note": "In r²SCAN the path becomes unstable at about 12.5% strain and 41.7 GPa, which is 75% of its highest stress, by a soft phonon at q = (0.5, -0.5, 0). Beyond that the crystal would leave this path. It may fail there, or turn into a less symmetric form that carries more, which wasn't followed.", "r2SCAN": 55.6, "PBEsol": 58.9, "RPBE": 48.1}, {"member": "tension along [1 1 1]", "note": "In r²SCAN the path becomes unstable at about 14.9% strain and 60.6 GPa, which is 54% of its highest stress, by a soft phonon at q = (0, 0.5, -0.5). Beyond that the crystal would leave this path. It may fail there, or turn into a less symmetric form that carries more, which wasn't followed.", "r2SCAN": 112.3, "PBEsol": 109.6, "RPBE": 96.6}, {"member": "tension along [2 1 0]", "note": "In r²SCAN the path becomes unstable at about 10.7% strain and 34.1 GPa, which is 91% of its highest stress, by a soft phonon at q = (0.5, -0.5, 0). Beyond that the crystal would leave this path. It may fail there, or turn into a less symmetric form that carries more, which wasn't followed.", "r2SCAN": 37.5, "PBEsol": 39.3, "RPBE": 31.7}, {"member": "tension along [2 1 1]", "r2SCAN": 41.6, "PBEsol": 43.4, "RPBE": 35.4}, {"member": "tension along [2 2 1]", "note": "In r²SCAN the path becomes unstable at about 11.9% strain and 43.9 GPa, which is 73% of its highest stress, by a soft phonon at q = (0.5, -0.5, 0). Beyond that the crystal would leave this path. It may fail there, or turn into a less symmetric form that carries more, which wasn't followed.", "r2SCAN": 60.0, "PBEsol": 62.8, "RPBE": 51.7}, {"member": "compression along [1 0 0]", "note": "In r²SCAN the path becomes unstable at about 11.2% strain and 122.0 GPa, which is 21% of its highest stress, by a soft phonon at q = (0, 0.5, -0.5). Beyond that the crystal would leave this path. It may fail there, or turn into a less symmetric form that carries more, which wasn't followed. In r²SCAN there is no peak. The stress hadn't clearly fallen at a strain of 30.0%, where the path was ended. Its highest was 573.6 GPa. In PBEsol there is no peak. The stress hadn't clearly fallen at a strain of 30.0%, where the path was ended. Its highest was 576.5 GPa. In RPBE there is no peak. The stress hadn't clearly fallen at a strain of 30.0%, where the path was ended. Its highest was 520.3 GPa."}, {"member": "compression along [1 1 0]", "note": "In r²SCAN the path becomes unstable at about 19.8% strain and 125.9 GPa, which is 90% of its highest stress, by a soft phonon at q = (0, 0.5, -0.5). Beyond that the crystal would leave this path. It may fail there, or turn into a less symmetric form that carries more, which wasn't followed.", "r2SCAN": 139.8, "PBEsol": 134.3, "RPBE": 129.1}, {"member": "compression along [1 1 1]", "r2SCAN": 72.8, "PBEsol": 69.8, "RPBE": 66.1}, {"member": "shear on (0 0 1) along [1 0 0]", "r2SCAN": 39.0, "PBEsol": 40.0, "RPBE": 34.0}, {"member": "shear on (0 0 1) along [1 1 0]", "r2SCAN": 36.4, "PBEsol": 36.3, "RPBE": 31.9}, {"member": "shear on (1 1 0) along [0 0 1]", "note": "In r²SCAN the path becomes unstable at about 28.9% strain and 52.8 GPa, which is 84% of its highest stress, by a soft phonon at q = (0.5, 0, 0.5). Beyond that the crystal would leave this path. It may fail there, or turn into a less symmetric form that carries more, which wasn't followed.", "r2SCAN": 63.2, "PBEsol": 61.1, "RPBE": 55.8}, {"member": "shear on (1 1 0) along [1 -1 0]", "note": "In r²SCAN the path becomes unstable at about 12.4% strain and 25.6 GPa, which is 84% of its highest stress, by a soft phonon at q = (0.5, 0.5, 0). Beyond that the crystal would leave this path. It may fail there, or turn into a less symmetric form that carries more, which wasn't followed.", "r2SCAN": 30.6, "PBEsol": 32.1, "RPBE": 25.4}, {"member": "shear on (1 1 1) along [-1 -1 2]", "note": "In r²SCAN the path becomes unstable at about 15.5% strain and 26.4 GPa, which is 85% of its highest stress, by a soft phonon at q = (0.5, 0, 0.5). Beyond that the crystal would leave this path. It may fail there, or turn into a less symmetric form that carries more, which wasn't followed.", "r2SCAN": 31.0, "PBEsol": 32.2, "RPBE": 26.0}, {"member": "shear on (1 1 1) along [1 -1 0]", "note": "In r²SCAN the path becomes unstable at about 17.7% strain and 31.0 GPa, which is 89% of its highest stress, by a soft phonon at q = (0.5, 0.5, 0). Beyond that the crystal would leave this path. It may fail there, or turn into a less symmetric form that carries more, which wasn't followed.", "r2SCAN": 34.6, "PBEsol": 36.1, "RPBE": 29.1}, {"member": "shear on (1 1 1) along [1 1 -2]", "note": "In r²SCAN the path becomes unstable at about 16.3% strain and 32.3 GPa, which is 64% of its highest stress, by a soft phonon at q = (0.5, -0.5, 0). Beyond that the crystal would leave this path. It may fail there, or turn into a less symmetric form that carries more, which wasn't followed.", "r2SCAN": 50.4, "PBEsol": 53.4, "RPBE": 43.2}, {"member": "uniaxial strain normal to (1 0 0)", "note": "In r²SCAN the path becomes unstable at about 7.6% strain and 29.7 GPa, which is 79% of its highest stress, by a soft phonon at q = (0.5, 0, -0.5). Beyond that the crystal would leave this path. It may fail there, or turn into a less symmetric form that carries more, which wasn't followed.", "r2SCAN": 37.5, "PBEsol": 38.7, "RPBE": 31.6}, {"member": "uniaxial strain normal to (1 1 0)", "note": "In r²SCAN the path becomes unstable at about 8.6% strain and 35.8 GPa, which is 61% of its highest stress, by a soft phonon at q = (0.5, -0.5, 0). Beyond that the crystal would leave this path. It may fail there, or turn into a less symmetric form that carries more, which wasn't followed. At the highest stress, r²SCAN has a state with moments of up to 0.37 μB that is 6.2 meV an atom lower. On the same structure its stress is about 58.3 GPa, against 58.5 without spin.", "r2SCAN": 58.5, "PBEsol": 60.2, "RPBE": 51.2}, {"member": "uniaxial strain normal to (1 1 1)", "note": "In r²SCAN the path becomes unstable at about 11.7% strain and 50.7 GPa, which is 49% of its highest stress, by a soft phonon at q = (0, 0.5, -0.5). Beyond that the crystal would leave this path. It may fail there, or turn into a less symmetric form that carries more, which wasn't followed.", "r2SCAN": 104.1, "PBEsol": 101.2, "RPBE": 89.8}, {"member": "biaxial tension in (1 0 0)", "note": "In r²SCAN the path becomes unstable at about 5.6% strain and 26.8 GPa, which is 66% of its highest stress, by a soft phonon at q = (0, 0.5, -0.5). Beyond that the crystal would leave this path. It may fail there, or turn into a less symmetric form that carries more, which wasn't followed.", "r2SCAN": 40.4, "PBEsol": 41.8, "RPBE": 34.3}, {"member": "biaxial tension in (1 1 0)", "note": "In r²SCAN the path becomes unstable at about 7.8% strain and 36.8 GPa, which is 60% of its highest stress, by a soft phonon at q = (0, 0.5, -0.5). Beyond that the crystal would leave this path. It may fail there, or turn into a less symmetric form that carries more, which wasn't followed. At the highest stress, r²SCAN has a state with moments of up to 0.37 μB that is 2.3 meV an atom lower. On the same structure its stress is about 62.0 GPa, against 61.2 without spin.", "r2SCAN": 61.2, "PBEsol": 60.6, "RPBE": 53.2}, {"member": "biaxial tension in (1 1 1)", "note": "In r²SCAN the path becomes unstable at about 8.7% strain and 39.3 GPa, which is 69% of its highest stress, by a soft phonon at q = (0.5, 0.5, 0). Beyond that the crystal would leave this path. It may fail there, or turn into a less symmetric form that carries more, which wasn't followed.", "r2SCAN": 56.9, "PBEsol": 55.2, "RPBE": 49.9}, {"member": "hydrostatic tension", "note": "In r²SCAN the path becomes unstable at about 4.8% strain and 30.6 GPa, which is 60% of its highest stress, by a soft phonon at q = (0, 0.5, -0.5). Beyond that the crystal would leave this path. It may fail there, or turn into a less symmetric form that carries more, which wasn't followed. At the highest stress, r²SCAN has a state with moments of up to 0.57 μB that is 5.6 meV an atom lower. On the same structure its stress is about 49.0 GPa, against 50.7 without spin.", "r2SCAN": 50.7, "PBEsol": 51.0, "RPBE": 44.1}], "agreement": {"margin": 0.2, "all methods": {"on_each_member's_sign": {"agree": 22, "disagree": 0}, "on_each_pair's_order": {"agree": 222, "disagree": 5, "too_close_to_tell": 4}}, "PBEsol against r2SCAN": {"on_each_member's_sign": {"agree": 22, "disagree": 0}, "on_each_pair's_order": {"agree": 224, "disagree": 4, "too_close_to_tell": 3}, "mean_difference": 0.245, "mean_absolute_difference_as_percent_of_the_mean_size": 3.4, "mean_absolute_difference_in_changes_between_members_as_percent_of_their_mean_size": 8.8}, "RPBE against r2SCAN": {"on_each_member's_sign": {"agree": 22, "disagree": 0}, "on_each_pair's_order": {"agree": 228, "disagree": 1, "too_close_to_tell": 2}, "mean_difference": -7.35, "mean_absolute_difference_as_percent_of_the_mean_size": 12.9, "mean_absolute_difference_in_changes_between_members_as_percent_of_their_mean_size": 9.6}}}, {"quantity": "the strain at the peak, in per cent", "methods_and_checks": [{"for": ["tension along [1 0 0]", "tension along [1 1 0]", "tension along [1 1 1]", "tension along [2 1 0]", "tension along [2 1 1]", "tension along [2 2 1]"], "about": "The ideal strength is the first peak of the true stress against the engineering strain, along a path that keeps the cell's periodicity and the symmetry that the load leaves. It is an upper bound for a crystal with no defects, and real ones usually fail far below it. Each functional followed its own path in VASP 6.6.1 (a patched build). On the cases calculated so far, the main method missed its check against published measurements, most of them taken from abstracts or at second hand: the limit in tension should be at least the strength of the best whiskers, nanowires and sheets, and was 2.4 times that at the median of 31 axes. But it was over 10% below in 5, mostly fcc metals along [1 1 0], whose measurements are themselves doubtful. Over all, the order was right in 84% of the pairs whose measurements differ by over 30%."}, {"for": ["compression along [1 0 0]", "compression along [1 1 0]", "compression along [1 1 1]", "uniaxial strain normal to (1 0 0)", "uniaxial strain normal to (1 1 0)", "uniaxial strain normal to (1 1 1)", "biaxial tension in (1 0 0)", "biaxial tension in (1 1 0)", "biaxial tension in (1 1 1)", "hydrostatic tension"], "about": "The ideal strength is the first peak of the true stress against the engineering strain, along a path that keeps the cell's periodicity and the symmetry that the load leaves. It is an upper bound for a crystal with no defects, and real ones usually fail far below it. Each functional followed its own path in VASP 6.6.1 (a patched build). Values of this sort haven't been checked against measurements."}, {"for": ["shear on (0 0 1) along [1 0 0]", "shear on (0 0 1) along [1 1 0]", "shear on (1 1 0) along [0 0 1]", "shear on (1 1 0) along [1 -1 0]", "shear on (1 1 1) along [-1 -1 2]", "shear on (1 1 1) along [1 -1 0]", "shear on (1 1 1) along [1 1 -2]"], "about": "The ideal strength is the first peak of the true stress against the engineering strain, along a path that keeps the cell's periodicity and the symmetry that the load leaves. It is an upper bound for a crystal with no defects, and real ones usually fail far below it. Each functional followed its own path in VASP 6.6.1 (a patched build). On the cases calculated so far, the main method missed its check against published measurements, most of them taken from abstracts or at second hand: a crystal's lowest limit in shear differed from the stress at an indenter's first pop-in by 38% (1.9 GPa) at the median of 22 crystals, and was the higher in 12, and the order was right in 83% of the pairs whose measurements differ by over 30%."}], "members": [{"member": "tension along [1 0 0]", "note": "In r²SCAN the path becomes unstable at about 7.6% strain and 28.1 GPa, which is 83% of its highest stress, by a soft phonon at q = (0.5, 0, -0.5). Beyond that the crystal would leave this path. It may fail there, or turn into a less symmetric form that carries more, which wasn't followed.", "r2SCAN": 15.0, "PBEsol": 15.0, "RPBE": 12.5}, {"member": "tension along [1 1 0]", "note": "In r²SCAN the path becomes unstable at about 12.5% strain and 41.7 GPa, which is 75% of its highest stress, by a soft phonon at q = (0.5, -0.5, 0). Beyond that the crystal would leave this path. It may fail there, or turn into a less symmetric form that carries more, which wasn't followed.", "r2SCAN": 35.0, "PBEsol": 35.0, "RPBE": 32.5}, {"member": "tension along [1 1 1]", "note": "In r²SCAN the path becomes unstable at about 14.9% strain and 60.6 GPa, which is 54% of its highest stress, by a soft phonon at q = (0, 0.5, -0.5). Beyond that the crystal would leave this path. It may fail there, or turn into a less symmetric form that carries more, which wasn't followed.", "r2SCAN": 42.5, "PBEsol": 42.5, "RPBE": 42.5}, {"member": "tension along [2 1 0]", "note": "In r²SCAN the path becomes unstable at about 10.7% strain and 34.1 GPa, which is 91% of its highest stress, by a soft phonon at q = (0.5, -0.5, 0). Beyond that the crystal would leave this path. It may fail there, or turn into a less symmetric form that carries more, which wasn't followed.", "r2SCAN": 15.0, "PBEsol": 16.1, "RPBE": 15.0}, {"member": "tension along [2 1 1]", "r2SCAN": 15.0, "PBEsol": 16.2, "RPBE": 15.0}, {"member": "tension along [2 2 1]", "note": "In r²SCAN the path becomes unstable at about 11.9% strain and 43.9 GPa, which is 73% of its highest stress, by a soft phonon at q = (0.5, -0.5, 0). Beyond that the crystal would leave this path. It may fail there, or turn into a less symmetric form that carries more, which wasn't followed.", "r2SCAN": 30.0, "PBEsol": 32.5, "RPBE": 30.0}, {"member": "compression along [1 0 0]", "note": "In r²SCAN the path becomes unstable at about 11.2% strain and 122.0 GPa, which is 21% of its highest stress, by a soft phonon at q = (0, 0.5, -0.5). Beyond that the crystal would leave this path. It may fail there, or turn into a less symmetric form that carries more, which wasn't followed. In r²SCAN there is no peak. The stress hadn't clearly fallen at a strain of 30.0%, where the path was ended. Its highest was 573.6 GPa. In PBEsol there is no peak. The stress hadn't clearly fallen at a strain of 30.0%, where the path was ended. Its highest was 576.5 GPa. In RPBE there is no peak. The stress hadn't clearly fallen at a strain of 30.0%, where the path was ended. Its highest was 520.3 GPa."}, {"member": "compression along [1 1 0]", "note": "In r²SCAN the path becomes unstable at about 19.8% strain and 125.9 GPa, which is 90% of its highest stress, by a soft phonon at q = (0, 0.5, -0.5). Beyond that the crystal would leave this path. It may fail there, or turn into a less symmetric form that carries more, which wasn't followed.", "r2SCAN": 25.1, "PBEsol": 25.0, "RPBE": 25.2}, {"member": "compression along [1 1 1]", "r2SCAN": 19.3, "PBEsol": 19.1, "RPBE": 19.3}, {"member": "shear on (0 0 1) along [1 0 0]", "r2SCAN": 28.0, "PBEsol": 29.8, "RPBE": 28.0}, {"member": "shear on (0 0 1) along [1 1 0]", "r2SCAN": 28.0, "PBEsol": 28.0, "RPBE": 28.0}, {"member": "shear on (1 1 0) along [0 0 1]", "note": "In r²SCAN the path becomes unstable at about 28.9% strain and 52.8 GPa, which is 84% of its highest stress, by a soft phonon at q = (0.5, 0, 0.5). Beyond that the crystal would leave this path. It may fail there, or turn into a less symmetric form that carries more, which wasn't followed.", "r2SCAN": 38.5, "PBEsol": 42.0, "RPBE": 38.5}, {"member": "shear on (1 1 0) along [1 -1 0]", "note": "In r²SCAN the path becomes unstable at about 12.4% strain and 25.6 GPa, which is 84% of its highest stress, by a soft phonon at q = (0.5, 0.5, 0). Beyond that the crystal would leave this path. It may fail there, or turn into a less symmetric form that carries more, which wasn't followed.", "r2SCAN": 21.0, "PBEsol": 21.0, "RPBE": 21.0}, {"member": "shear on (1 1 1) along [-1 -1 2]", "note": "In r²SCAN the path becomes unstable at about 15.5% strain and 26.4 GPa, which is 85% of its highest stress, by a soft phonon at q = (0.5, 0, 0.5). Beyond that the crystal would leave this path. It may fail there, or turn into a less symmetric form that carries more, which wasn't followed.", "r2SCAN": 24.5, "PBEsol": 24.5, "RPBE": 24.5}, {"member": "shear on (1 1 1) along [1 -1 0]", "note": "In r²SCAN the path becomes unstable at about 17.7% strain and 31.0 GPa, which is 89% of its highest stress, by a soft phonon at q = (0.5, 0.5, 0). Beyond that the crystal would leave this path. It may fail there, or turn into a less symmetric form that carries more, which wasn't followed.", "r2SCAN": 24.5, "PBEsol": 24.5, "RPBE": 24.5}, {"member": "shear on (1 1 1) along [1 1 -2]", "note": "In r²SCAN the path becomes unstable at about 16.3% strain and 32.3 GPa, which is 64% of its highest stress, by a soft phonon at q = (0.5, -0.5, 0). Beyond that the crystal would leave this path. It may fail there, or turn into a less symmetric form that carries more, which wasn't followed.", "r2SCAN": 45.5, "PBEsol": 45.5, "RPBE": 42.0}, {"member": "uniaxial strain normal to (1 0 0)", "note": "In r²SCAN the path becomes unstable at about 7.6% strain and 29.7 GPa, which is 79% of its highest stress, by a soft phonon at q = (0.5, 0, -0.5). Beyond that the crystal would leave this path. It may fail there, or turn into a less symmetric form that carries more, which wasn't followed.", "r2SCAN": 15.0, "PBEsol": 15.0, "RPBE": 15.0}, {"member": "uniaxial strain normal to (1 1 0)", "note": "In r²SCAN the path becomes unstable at about 8.6% strain and 35.8 GPa, which is 61% of its highest stress, by a soft phonon at q = (0.5, -0.5, 0). Beyond that the crystal would leave this path. It may fail there, or turn into a less symmetric form that carries more, which wasn't followed. At the highest stress, r²SCAN has a state with moments of up to 0.37 μB that is 6.2 meV an atom lower. On the same structure its stress is about 58.3 GPa, against 58.5 without spin.", "r2SCAN": 30.0, "PBEsol": 30.0, "RPBE": 30.0}, {"member": "uniaxial strain normal to (1 1 1)", "note": "In r²SCAN the path becomes unstable at about 11.7% strain and 50.7 GPa, which is 49% of its highest stress, by a soft phonon at q = (0, 0.5, -0.5). Beyond that the crystal would leave this path. It may fail there, or turn into a less symmetric form that carries more, which wasn't followed.", "r2SCAN": 45.0, "PBEsol": 45.0, "RPBE": 45.0}, {"member": "biaxial tension in (1 0 0)", "note": "In r²SCAN the path becomes unstable at about 5.6% strain and 26.8 GPa, which is 66% of its highest stress, by a soft phonon at q = (0, 0.5, -0.5). Beyond that the crystal would leave this path. It may fail there, or turn into a less symmetric form that carries more, which wasn't followed.", "r2SCAN": 16.0, "PBEsol": 16.0, "RPBE": 16.0}, {"member": "biaxial tension in (1 1 0)", "note": "In r²SCAN the path becomes unstable at about 7.8% strain and 36.8 GPa, which is 60% of its highest stress, by a soft phonon at q = (0, 0.5, -0.5). Beyond that the crystal would leave this path. It may fail there, or turn into a less symmetric form that carries more, which wasn't followed. At the highest stress, r²SCAN has a state with moments of up to 0.37 μB that is 2.3 meV an atom lower. On the same structure its stress is about 62.0 GPa, against 61.2 without spin.", "r2SCAN": 24.0, "PBEsol": 22.0, "RPBE": 22.0}, {"member": "biaxial tension in (1 1 1)", "note": "In r²SCAN the path becomes unstable at about 8.7% strain and 39.3 GPa, which is 69% of its highest stress, by a soft phonon at q = (0.5, 0.5, 0). Beyond that the crystal would leave this path. It may fail there, or turn into a less symmetric form that carries more, which wasn't followed.", "r2SCAN": 18.0, "PBEsol": 17.3, "RPBE": 18.0}, {"member": "hydrostatic tension", "note": "In r²SCAN the path becomes unstable at about 4.8% strain and 30.6 GPa, which is 60% of its highest stress, by a soft phonon at q = (0, 0.5, -0.5). Beyond that the crystal would leave this path. It may fail there, or turn into a less symmetric form that carries more, which wasn't followed. At the highest stress, r²SCAN has a state with moments of up to 0.57 μB that is 5.6 meV an atom lower. On the same structure its stress is about 49.0 GPa, against 50.7 without spin.", "r2SCAN": 16.0, "PBEsol": 16.0, "RPBE": 16.0}], "agreement": {"margin": 2.0, "all methods": {"on_each_member's_sign": {"agree": 22, "disagree": 0}, "on_each_pair's_order": {"agree": 194, "disagree": 0, "too_close_to_tell": 37}}, "PBEsol against r2SCAN": {"on_each_member's_sign": {"agree": 22, "disagree": 0}, "on_each_pair's_order": {"agree": 195, "disagree": 0, "too_close_to_tell": 36}, "mean_difference": 0.323, "mean_absolute_difference_as_percent_of_the_mean_size": 2.3, "mean_absolute_difference_in_changes_between_members_as_percent_of_their_mean_size": 9.3}, "RPBE against r2SCAN": {"on_each_member's_sign": {"agree": 22, "disagree": 0}, "on_each_pair's_order": {"agree": 197, "disagree": 0, "too_close_to_tell": 34}, "mean_difference": -0.473, "mean_absolute_difference_as_percent_of_the_mean_size": 1.9, "mean_absolute_difference_in_changes_between_members_as_percent_of_their_mean_size": 7.4}}}]}